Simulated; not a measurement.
{"material": "Pnma LaYO₃(110) on P-3m1 Cs₂PtC₂(10-10)", "family": "junctions of semiconductors and insulators", "design": {"substrate": "Cs2PtC2", "film": "LaYO3", "fit": 1}, "method": "One abrupt interface between two stoichiometric slabs in vacuum, at 0 K, with the film strained to the substrate. Indices are on the axes of each space group's standard setting. Each crystal was relaxed beforehand in r²SCAN+rVV10 in VASP. The learned potential PET-MAD ranked its faces and endings, and with D3 chose the arrangement, and but for magnetic metals and some other magnets set the film's thinning and inner displacements and each slab's far face, which DFT holds as they are. r²SCAN+rVV10 in our DFT code (PAW, 480 eV, dipole correction) relaxed up to 6 Å on each side of the interface, and the same atoms of each slab alone, for up to three pairs of endings. The values are those of the pair with the highest work of separation less the cost of its two cuts, which is the potential's less what the bare slabs gain in DFT. Band edges are those of the unstrained bulk crystals in HSE06, plus any spin–orbit shift from r²SCAN in VASP, lined up by the atoms' potentials in each slab's middle, and followed to the interface along any field there.", "check_against_measurements": {"summary": "The valence offsets were compared with published measurements on 103 pairs, whatever face was measured, and the conduction offsets on 40, many of them derived from measured gaps. They were 0.91 and 0.93 eV off (root mean square). Half of the valence offsets were within 0.38 eV, but 19 missed by over 1 eV, and the worst by 3.9 eV. Sorted afterwards, those with a face that is said to be made neutral by a partly filled plane, or with a warning of a field, did no better than predicting no change, and those with a gap of over 6 eV were about 1.2 eV off. The work and the dipole are unchecked. About a fifth of the library was added after this comparison: most of its magnets, ordered alloys and semimetals, every crystal of over 24 atoms, and those with Pr, Nd or a noble gas.", "properties": {"valence offset": {"bar": "missed, with a mean error in a change of 0.92 eV, against a bar of 0.35 and 1.76 for predicting no change", "least_change_taken_as_resolved": "0.95 eV"}, "conduction offset": {"bar": "missed, with a mean error in a change of 0.70 eV, against a bar of 0.35 and 1.42 for predicting no change", "least_change_taken_as_resolved": "0.95 eV"}}}, "warnings": ["Nothing tests how far the two crystals would react in time, or whether this interface could be grown. Other faces, endings or oxygen contents can give very different values."], "caution": "Some of these results are doubtful; see the notes after them.", "substrate": {"formula": "Cs2PtC2", "space_group": "P-3m1", "lattice_lengths_A": [5.638, 5.638, 5.199], "face": "(10-10)", "cells_in_the_ending": 1, "outer_planes_before_relaxing": "Cs, PtC₂ at 1.6 Å", "on_the_relaxed_bare_face": "each element's outermost atom lies at a depth of 0.0 Å for Cs, 1.5 Å for C and 1.5 Å for Pt", "hse06_gap_eV": 1.51, "r2scan_rvv10_gap_without_spin_orbit_coupling_eV": 1.31, "spin_orbit_coupling_included": true, "bare_ionisation_energy_eV": 1.84, "bare_electron_affinity_eV": 0.32}, "film": {"formula": "LaYO3", "space_group": "Pnma", "lattice_lengths_A": [6.075, 8.487, 5.868], "face": "(110)", "cells_in_the_ending": 1, "outer_planes_before_relaxing": "La, O₂ at 0.4 Å, O at 0.9 Å, Y₂ at 1.5 Å (the cut goes through a plane of LaO₃, and leaves it partly filled, with O₂)", "on_the_relaxed_bare_face": "each element's outermost atom lies at a depth of 0.0 Å for La, 0.3 Å for O and 1.3 Å for Y", "note": "The lattice lengths are the unstrained crystal's, and the bare levels the strained film's.", "hse06_gap_eV": 6.36, "r2scan_rvv10_gap_without_spin_orbit_coupling_eV": 4.99, "spin_orbit_coupling_included": true, "bare_ionisation_energy_eV": 5.2, "bare_electron_affinity_eV": -1.16}, "fit": "1 cell of LaYO₃(110) on 2 of Cs₂PtC₂(10-10), with [001] along [1-210], in 58.6 Å² and 130 atoms; the film is strained by −0.4% and −3.9% in the plane and +2.0% along its normal", "values": {"valence_offset_eV": -2.47, "conduction_offset_eV": 2.37, "work_of_separation_J_per_m2": 0.66, "shortest_distance_across_A": 2.84, "interface_dipole_eV": 0.89, "alignment": "straddling (type I), with the lower conduction edge in Cs₂PtC₂ and the higher valence edge in Cs₂PtC₂"}, "standard_errors": {}, "definitions": {"valence_offset_eV": "The film's valence edge less the substrate's.", "conduction_offset_eV": "The film's conduction edge less the substrate's.", "work_of_separation_J_per_m2": "The energy to part the interface into two relaxed slabs, with the film still strained.", "shortest_distance_across_A": "The shortest distance between an atom of the substrate and one of the film.", "interface_dipole_eV": "How far joining raises the film's levels against the substrate's, from where a common vacuum level puts them."}, "search": ["the learned potential PET-MAD, with D3's dispersion, relaxed 32 placings, and has a work of separation of 0.68 J/m² for this one", "Cs₂PtC₂ ends, before relaxing and in one cell of its face, in Cs, PtC₂ at 1.6 Å", "LaYO₃ ends, before relaxing and in one cell of its face, in La, O₂ at 0.4 Å, O at 0.9 Å, Y₂ at 1.5 Å (the cut goes through a plane of LaO₃, and leaves it partly filled, with O₂)"], "other_endings": [], "bonding": "shortest distance across 2.84 Å (O–Cs, the film's atom first); contacts within 1.17 times their covalent radii and 0.7 Å of both atoms' shortest: O–Cs 5.1 per nm² at 2.84–2.96 Å, La–C 1.7 per nm² at 2.97 Å, La–Pt 1.7 per nm² at 3.20 Å, Y–Cs 1.7 per nm² at 3.54 Å", "structure": {"cell_A": [[0.0, 5.638, 0.0], [-10.397, 0.0, 0.0], [0.0, 0.0, 57.6]], "symbols": "Cs Pt C C Cs Cs Pt C C Cs Cs Pt C C Cs Cs Pt C C Cs Cs Pt C C Cs Cs Pt C C Cs Cs Pt C C Cs Cs Pt C C Cs Cs Pt C C Cs Cs Pt C C Cs La O O O Y Y O O La O O La O O Y Y O O La O O La O O Y Y O O La O O La O O Y Y O O La O O La O O Y Y O O La O O La O O Y Y O O La O O La O O Y Y O O La O O La O O Y Y O O O La", "substrate_atoms": 50, "positions_from_the_learned_potential_A": [[-1.59, 2.84, 6.61], [-4.91, 0.01, 8.17], [-1.68, 0.01, 8.2], [-2.94, 0.01, 8.18], [-3.77, 2.82, 9.86], [-1.44, 5.64, 11.42], [-5.2, 2.82, 13.05], [-1.96, 2.82, 13.05], [-3.23, 2.82, 13.05], [-3.76, 0.0, 14.68], [-1.44, 2.82, 16.31], [-5.2, 0.0, 17.93], [-1.96, 0.0, 17.93], [-3.23, 0.0, 17.93], [-3.76, 2.82, 19.56], [-1.44, 5.64, 21.19], [-5.2, 2.82, 22.82], [-1.96, 2.82, 22.82], [-3.23, 2.82, 22.82], [-3.75, 5.64, 24.46], [-1.42, 2.84, 26.14], [-5.38, 5.56, 27.69], [-2.14, 5.62, 27.76], [-3.41, 5.57, 27.71], [-3.99, 2.7, 29.1], [-6.79, 2.84, 6.61], [-10.11, 0.01, 8.17], [-6.88, 0.01, 8.2], [-8.14, 0.01, 8.18], [-8.97, 2.82, 9.86], [-6.64, 5.64, 11.42], [0.0, 2.82, 13.05], [-7.16, 2.82, 13.05], [-8.43, 2.82, 13.05], [-8.96, 0.0, 14.68], [-6.64, 2.82, 16.31], [0.0, 0.0, 17.93], [-7.16, 0.0, 17.93], [-8.43, 0.0, 17.93], [-8.96, 2.82, 19.56], [-6.64, 5.64, 21.19], [0.0, 2.82, 22.82], [-7.16, 2.82, 22.82], [-8.43, 2.82, 22.82], [-8.99, 5.63, 24.46], [-6.66, 2.78, 25.99], [-0.16, 0.06, 27.77], [-7.34, 5.63, 27.68], [-8.6, 0.05, 27.71], [-8.32, 2.92, 29.4], [-0.46, 2.6, 50.99], [-8.8, 3.48, 50.63], [-0.17, 0.46, 50.59], [-2.65, 1.89, 50.26], [-2.1, 5.54, 49.57], [-7.19, 2.62, 49.51], [-0.84, 3.71, 48.98], [-3.88, 4.7, 48.65], [-9.24, 5.2, 48.76], [-5.65, 1.74, 48.25], [-7.08, 4.31, 48.29], [-3.46, 2.54, 48.13], [-8.67, 1.81, 48.16], [-1.37, 0.77, 47.76], [-0.2, 2.56, 47.1], [-5.43, 5.43, 47.23], [-9.46, 4.33, 46.52], [-2.13, 3.26, 46.16], [-7.29, 2.69, 46.14], [-3.86, 0.79, 45.94], [-5.22, 3.71, 45.78], [-1.77, 5.49, 45.59], [-6.93, 0.47, 45.58], [-10.04, 1.51, 45.26], [-8.87, 5.38, 44.63], [-3.67, 2.57, 44.63], [-7.69, 3.62, 44.0], [-0.4, 4.67, 43.67], [-5.59, 5.27, 43.65], [-2.1, 1.51, 43.44], [-3.47, 4.32, 43.3], [-10.39, 2.45, 43.09], [-5.17, 1.85, 43.07], [-8.28, 0.79, 42.74], [-7.11, 2.57, 42.11], [-1.91, 5.38, 42.11], [-5.93, 4.34, 41.48], [-9.04, 3.28, 41.15], [-3.83, 2.68, 41.13], [-0.35, 0.8, 40.92], [-1.71, 3.62, 40.79], [-8.62, 5.5, 40.57], [-3.42, 0.46, 40.55], [-6.52, 1.51, 40.22], [-5.34, 5.38, 39.59], [-0.15, 2.57, 39.59], [-4.17, 3.62, 38.96], [-7.27, 4.67, 38.63], [-2.07, 5.27, 38.61], [-8.98, 1.51, 38.4], [-10.35, 4.32, 38.26], [-6.86, 2.45, 38.05], [-1.65, 1.85, 38.03], [-4.76, 0.79, 37.7], [-3.59, 2.57, 37.07], [-8.78, 5.38, 37.07], [-2.39, 4.32, 36.47], [-5.52, 3.29, 36.1], [-0.28, 2.67, 36.15], [-7.24, 0.89, 35.9], [-8.58, 3.62, 35.73], [-5.16, 5.51, 35.55], [-10.31, 0.45, 35.54], [-2.99, 1.5, 35.21], [-1.84, 5.38, 34.61], [-7.01, 2.62, 34.45], [-0.73, 3.57, 33.99], [-3.77, 4.63, 33.53], [-8.97, 5.37, 33.56], [-5.35, 1.5, 33.42], [-6.78, 4.56, 33.42], [-3.17, 2.38, 33.0], [-8.51, 1.87, 32.96], [-1.15, 0.86, 32.76], [-10.39, 2.69, 32.22], [-5.23, 5.48, 32.17], [-9.72, 4.63, 31.46], [-1.86, 3.25, 31.08], [-3.6, 0.75, 31.14], [-1.49, 5.42, 30.64]], "relaxed_positions_A": [[-1.59, 2.84, 6.61], [-4.91, 0.01, 8.17], [-1.68, 0.01, 8.2], [-2.94, 0.01, 8.18], [-3.77, 2.82, 9.86], [-1.44, 5.64, 11.42], [-5.2, 2.82, 13.05], [-1.96, 2.82, 13.05], [-3.23, 2.82, 13.05], [-3.76, 0.0, 14.68], [-1.44, 2.82, 16.31], [-5.2, 0.0, 17.93], [-1.96, 0.0, 17.93], [-3.23, 0.0, 17.93], [-3.76, 2.82, 19.56], [-1.44, 5.64, 21.19], [-5.2, 2.82, 22.82], [-1.96, 2.82, 22.82], [-3.23, 2.82, 22.82], [-3.72, 5.64, 24.45], [-1.37, 2.85, 26.15], [-5.35, 5.56, 27.66], [-2.11, 5.63, 27.73], [-3.37, 5.54, 27.68], [-3.98, 2.67, 29.07], [-6.79, 2.84, 6.61], [-10.11, 0.01, 8.17], [-6.88, 0.01, 8.2], [-8.14, 0.01, 8.18], [-8.97, 2.82, 9.86], [-6.64, 5.64, 11.42], [0.0, 2.82, 13.05], [-7.16, 2.82, 13.05], [-8.43, 2.82, 13.05], [-8.96, 0.0, 14.68], [-6.64, 2.82, 16.31], [0.0, 0.0, 17.93], [-7.16, 0.0, 17.93], [-8.43, 0.0, 17.93], [-8.96, 2.82, 19.56], [-6.64, 5.64, 21.19], [0.0, 2.82, 22.82], [-7.16, 2.82, 22.82], [-8.43, 2.82, 22.82], [-8.99, 5.64, 24.46], [-6.65, 2.8, 25.98], [-0.13, 0.1, 27.78], [-7.3, 5.69, 27.68], [-8.57, 0.14, 27.73], [-8.17, 3.09, 29.46], [-0.48, 2.58, 50.99], [-8.82, 3.47, 50.63], [-0.18, 0.45, 50.59], [-2.66, 1.88, 50.26], [-2.12, 5.52, 49.57], [-7.2, 2.61, 49.51], [-0.85, 3.69, 48.98], [-3.89, 4.69, 48.64], [-9.26, 5.18, 48.76], [-5.66, 1.72, 48.25], [-7.09, 4.29, 48.28], [-3.47, 2.52, 48.13], [-8.68, 1.8, 48.16], [-1.38, 0.76, 47.76], [-0.22, 2.54, 47.1], [-5.45, 5.42, 47.22], [-9.48, 4.32, 46.51], [-2.14, 3.25, 46.16], [-7.3, 2.68, 46.14], [-3.88, 0.78, 45.94], [-5.23, 3.69, 45.77], [-1.78, 5.48, 45.58], [-6.95, 0.46, 45.58], [-10.06, 1.49, 45.26], [-8.88, 5.37, 44.63], [-3.68, 2.55, 44.63], [-7.7, 3.61, 43.99], [-0.41, 4.65, 43.66], [-5.61, 5.25, 43.65], [-2.12, 1.5, 43.43], [-3.49, 4.31, 43.29], [-10.4, 2.43, 43.09], [-5.19, 1.84, 43.07], [-8.29, 0.78, 42.74], [-7.12, 2.55, 42.11], [-1.92, 5.37, 42.11], [-5.95, 4.32, 41.47], [-9.05, 3.27, 41.14], [-3.84, 2.67, 41.13], [-0.36, 0.79, 40.91], [-1.73, 3.6, 40.78], [-8.63, 5.49, 40.57], [-3.43, 0.45, 40.55], [-6.54, 1.49, 40.22], [-5.36, 5.37, 39.59], [-0.16, 2.55, 39.59], [-4.18, 3.61, 38.95], [-7.29, 4.65, 38.62], [-2.09, 5.25, 38.6], [-8.99, 1.5, 38.39], [-10.36, 4.31, 38.25], [-6.88, 2.43, 38.04], [-1.67, 1.84, 38.03], [-4.77, 0.78, 37.7], [-3.6, 2.55, 37.07], [-8.8, 5.37, 37.07], [-2.43, 4.31, 36.45], [-5.52, 3.27, 36.09], [-0.3, 2.65, 36.14], [-7.27, 0.87, 35.88], [-8.58, 3.61, 35.74], [-5.18, 5.49, 35.55], [-10.33, 0.43, 35.54], [-2.97, 1.49, 35.21], [-1.86, 5.36, 34.6], [-7.02, 2.6, 34.44], [-0.73, 3.56, 33.96], [-3.79, 4.63, 33.52], [-9.0, 5.35, 33.56], [-5.38, 1.48, 33.41], [-6.8, 4.53, 33.39], [-3.19, 2.36, 33.0], [-8.53, 1.87, 32.96], [-1.16, 0.85, 32.75], [-10.4, 2.67, 32.18], [-5.25, 5.46, 32.16], [-9.74, 4.61, 31.45], [-1.89, 3.24, 31.08], [-3.63, 0.76, 31.15], [-1.53, 5.41, 30.63]], "largest_force_eV_per_A": 0.028}, "notes_on_the_results": {"warnings": ["LaYO₃'s bare levels, and so the dipole, are those of its partly filled plane, and may be far from a real surface's. So may the line-up, where the crystals hardly bond."]}, "run_times": ["structure search with the learned potential PET-MAD and D3 (130 atoms): 345 s on 16 vCPUs (AMD EPYC).", "r²SCAN+rVV10 potentials and edges of a bulk crystal in our DFT code, 2 runs (5 to 20 atoms): 6 to 8 s each on 16 vCPUs (AMD EPYC).", "HSE06 band edges of a bulk crystal in our DFT code (5 atoms): 8 s on 16 vCPUs (AMD EPYC).", "HSE06 band edges of a bulk crystal in our DFT code (20 atoms): 29 s on 60 vCPUs (AMD EPYC).", "r²SCAN+rVV10 relaxation of a slab in our DFT code, 3 runs (50 to 130 atoms): 99 to 417 s each on 16 vCPUs (AMD EPYC).", "r²SCAN+rVV10 single point of a slab in our DFT code, 3 runs (50 to 130 atoms): 25 to 336 s each on 16 vCPUs (AMD EPYC)."]}